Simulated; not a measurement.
{"title": "Ordered monolayers of R–CH=CH₂ (R = 12,12,12-trifluorododecyl) on Si(100)-(2×1), with one H on each dimer atom", "method": "Plane-wave PAW DFT in VASP 6.6.1, at 0 K with no vibrations. rev-vdW-DF2 relaxed the structures, and r²SCAN+rVV10, optB88-vdW and BEEF-vdW are single points on those. The three vdW-DFs use VASP's recommended PAW datasets at 500 eV, and r²SCAN+rVV10 harder ones at 600 eV. The single points have real-space projectors, a dipole correction and on a metal a finer mesh of k-points than the relaxations. Smearing is Gaussian, of 0.15 eV on a metal and otherwise 0.03, and energies are extrapolated to none. At each density, rigid molecules with extended chains were packed from random starts, the learned potential PET-MAD-S with D3 relaxed and varied the best of those, and DFT relaxed the lowest few. The free molecule is the lowest of up to four conformers, with its chain extended.", "known_errors": "This kind of calculation missed our marks against measured monolayers, each of which was compared at its measured density, or else at the one with the lowest energy per molecule. For 33 layers the change of work function was off by 0.5 to 0.6 eV (69 to 87%, by the functional), mostly too negative, which is about as poor as guessing one value. Only 8 of those were measured from a clean face, and there rev-vdW-DF2 was off by 0.4 eV (56%). The tilts of 22 were off by 23° (109%), mostly too large. The thicknesses of 13 were off by 18%, and the densities of 18 by 19%, both mostly too small. The energies are unchecked. A second, harder search of 55 random layers found a packing over 0.1 eV lower for 3 of them, by up to 0.3 eV (16%). It moved their changes of work function, which depend strongly on the packing, by about 0.14 eV (12%) on average, and by up to 1.6 eV. Finer k-points moved 16 layers' energies by at most 0.02 eV (0.3% on average). The layer is a perfect crystal with at most three molecules in its cell, on a flat face. So small a cell can space the heads unevenly, which overstates a layer's crowding. A real layer has disordered chains, domains and pinholes, and may rebuild the face, as thiolates do on Cu, Ag and Au by binding adatoms. The search started from the stated form of the head, with acidic protons free to move, so another form may be lower. No barrier to forming the layer, or to its falling apart, was calculated. The energies leave out the entropy that a gas loses on binding, and any solvent, so they don't by themselves say which density forms. ", "face": {"name": "Si(100)-(2×1), with one H on each dimer atom", "made": "The slab was cut from the bulk crystal, with 7 atomic layers and an H-capped back. The lowest 2 layers and their H are held. It keeps the lattice constants of r²SCAN+rVV10, and was relaxed again in each layer's own cell.", "caveat": "This is the flat monohydride, whereas a wafer that was last cleaned in HF is rougher and richer in H."}, "molecule": {"formula": "C₁₄H₂₅F₃", "smiles": "C=CCCCCCCCCCCCC(F)(F)F", "R": "12,12,12-trifluorododecyl"}, "equation": "Si–H* + R–CH=CH₂ → Si–CH₂CH₂R*", "notation": "* marks what is on the face, and a negative energy is downhill from the clean face and the gas. A tilt is from the face's normal, and the thickness runs from the clean face's highest atom to each molecule's highest, both other than H, and is averaged over the cell's molecules. The change of work function is that of the vacuum level over the face, against that under the slab. It leaves out band bending.", "layers": [{"molecules_per_nm²": 3.38, "area_per_molecule_Å²": 29.5, "molecules_in_the_cell": 2, "k_points": "2×2", "energy_of_the_equation_per_molecule_eV": {"rev-vdW-DF2": -2.38, "r²SCAN+rVV10": -2.45, "optB88-vdW": -2.81, "BEEF-vdW": -2.08}, "energy_per_area_in_rev-vdW-DF2_eV_per_nm²": -8.1, "change_of_work_function_eV": {"rev-vdW-DF2": 0.5, "r²SCAN+rVV10": 0.52, "optB88-vdW": 0.51, "BEEF-vdW": 0.51}, "tilt_of_each_tail_degrees": [52, 51], "thickness_Å": 13.3, "gauche_bonds_within_the_cell's_tails": 0, "each_molecule's_bonds_to_the_face_Å": ["C–Si 1.91", "C–Si 1.92"], "packings_relaxed_with_the_potential": 80, "DFT's_other_packings_above_it_eV_per_molecule": [0.02, 0.05]}], "structure_of_one_layer": {"molecules_per_nm²": 3.38, "cell_Å": [[5.436, -5.436, 0.0], [5.436, 5.436, 0.0], [0.0, 0.0, 48.0]], "atoms_Å": ["Si -0.00 -0.00 1.93 held", "H 4.63 4.63 1.01 held", "H 0.81 0.81 1.01 held", "Si 5.44 0.00 1.93 held", "H 4.63 -0.80 1.00 held", "H 6.24 0.80 1.00 held", "Si 4.08 1.36 3.29 held", "Si 4.08 -4.08 3.29 held", "Si 2.74 -0.02 4.65", "Si 8.13 0.02 4.67", "Si 6.78 1.36 6.12", "Si 1.37 1.36 5.95", "Si 5.42 0.01 7.54", "Si 0.02 -0.02 7.26", "Si 4.16 -4.15 8.72", "Si 4.01 1.45 8.83", "Si 8.67 -0.50 9.95", "H 8.35 -0.11 11.37", "Si 2.17 0.54 10.04", "H 2.55 0.12 11.44", "Si 2.72 2.72 1.93 held", "H 1.91 1.91 1.01 held", "H 3.52 3.52 1.01 held", "Si 2.72 -2.72 1.93 held", "H 7.35 1.91 1.00 held", "H 3.52 -1.91 1.00 held", "Si 1.36 -1.36 3.29 held", "Si 6.79 -1.36 3.29 held", "Si 5.45 2.69 4.66", "Si 5.42 -2.69 4.66", "Si 4.07 -1.35 6.11", "Si 4.07 4.07 5.95", "Si 2.71 -2.70 7.51", "Si 2.72 2.71 7.30", "Si 6.85 -1.44 8.78", "Si 6.72 4.16 8.80", "Si 5.87 -3.19 10.03", "Si 4.95 3.25 10.07", "C 5.06 -2.62 11.67", "C 5.91 -1.74 12.59", "C 7.17 -2.45 13.10", "C 6.87 -3.61 14.06", "C 8.13 -4.32 14.55", "C 7.86 -5.34 15.66", "C 9.10 -6.09 16.11", "C 8.86 -7.02 17.30", "C 10.10 -7.81 17.72", "C 9.88 -8.74 18.91", "C 11.14 -9.53 19.26", "C 11.00 -10.44 20.48", "C 12.30 -11.20 20.72", "C 12.30 -12.08 21.94", "F 11.32 -13.05 21.89", "F 13.50 -12.76 22.06", "F 12.12 -11.39 23.09", "H 4.68 -3.51 12.20", "H 4.16 -2.06 11.34", "H 5.30 -1.41 13.45", "H 6.20 -0.82 12.05", "H 7.75 -2.82 12.24", "H 7.82 -1.73 13.62", "H 6.31 -3.22 14.93", "H 6.22 -4.36 13.57", "H 8.86 -3.57 14.93", "H 8.63 -4.82 13.70", "H 7.09 -6.06 15.31", "H 7.41 -4.81 16.52", "H 9.51 -6.68 15.27", "H 9.90 -5.36 16.38", "H 8.04 -7.72 17.05", "H 8.50 -6.42 18.16", "H 10.92 -7.10 17.95", "H 10.45 -8.40 16.85", "H 9.55 -8.15 19.79", "H 9.05 -9.44 18.69", "H 11.98 -8.82 19.43", "H 11.43 -10.14 18.38", "H 10.17 -11.16 20.33", "H 10.74 -9.85 21.37", "H 13.14 -10.50 20.84", "H 12.53 -11.85 19.86", "C 5.30 2.94 11.93", "C 6.66 2.36 12.32", "C 6.68 1.86 13.76", "C 8.00 1.23 14.22", "C 7.86 0.40 15.49", "C 9.12 -0.37 15.88", "C 8.88 -1.34 17.04", "C 10.11 -2.17 17.43", "C 9.84 -3.14 18.57", "C 11.06 -3.95 19.00", "C 10.77 -4.89 20.18", "C 12.02 -5.60 20.69", "C 11.72 -6.46 21.92", "C 12.93 -7.20 22.44", "F 13.95 -6.36 22.78", "F 12.64 -7.95 23.54", "F 13.44 -8.06 21.49", "H 4.50 2.25 12.28", "H 5.12 3.90 12.46", "H 7.45 3.13 12.17", "H 6.93 1.53 11.65", "H 6.40 2.69 14.45", "H 5.87 1.10 13.87", "H 8.38 0.58 13.41", "H 8.77 2.02 14.36", "H 7.03 -0.33 15.34", "H 7.54 1.05 16.33", "H 9.93 0.34 16.15", "H 9.49 -0.93 15.00", "H 8.53 -0.78 17.93", "H 8.06 -2.03 16.77", "H 10.94 -1.48 17.71", "H 10.47 -2.73 16.54", "H 9.02 -3.83 18.28", "H 9.46 -2.57 19.45", "H 11.44 -4.54 18.14", "H 11.88 -3.26 19.29", "H 10.02 -5.64 19.87", "H 10.32 -4.31 21.00", "H 12.79 -4.85 20.95", "H 12.45 -6.24 19.89", "H 10.95 -7.21 21.71", "H 11.35 -5.83 22.75"]}, "run_times": ["rev-vdW-DF2 relaxation of a molecule in VASP, with the learned potential PET-MAD-S choosing the steps, 2 runs (42 atoms): 453 to 470 s each on 32 vCPUs (AMD EPYC, Intel Xeon).", "single points of a molecule in VASP, in rev-vdW-DF2, optB88-vdW, BEEF-vdW (42 atoms): 926 s on 32 vCPUs (AMD EPYC).", "single points of a molecule in VASP, in r²SCAN+rVV10 (42 atoms): 434 s on 32 vCPUs (Intel Xeon).", "search over packings with the learned potential PET-MAD-S and D3 (124 atoms): 904 s on 32 vCPUs (AMD EPYC).", "rev-vdW-DF2 relaxation in VASP, with the learned potential PET-MAD-S choosing the steps, 3 runs (124 atoms): 566 to 1,106 s each on 32 vCPUs (AMD EPYC, Intel Xeon).", "rev-vdW-DF2 relaxation in VASP, with the learned potential PET-MAD-S choosing the steps, 3 runs (40 atoms): 523 to 716 s each on 16 vCPUs (AMD EPYC).", "single points in VASP, in rev-vdW-DF2, optB88-vdW, BEEF-vdW (124 atoms): 684 s on 32 vCPUs (AMD EPYC).", "single points in VASP, in r²SCAN+rVV10, 2 runs (40 to 124 atoms): 527 to 664 s each on 32 vCPUs (AMD EPYC).", "single points in VASP, in rev-vdW-DF2, with spin (124 atoms): 467 s on 32 vCPUs (AMD EPYC).", "single points in VASP, in rev-vdW-DF2, optB88-vdW, BEEF-vdW (40 atoms): 760 s on 16 vCPUs (AMD EPYC)."]}